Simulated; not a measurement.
{"material": "Pa-3 RuS₂(100) on Fm-3m CaS(100)", "family": "junctions of semiconductors and insulators", "design": {"substrate": "CaS", "film": "RuS2", "fit": 1}, "method": "One abrupt interface between two stoichiometric slabs in vacuum, at 0 K, with the film strained to the substrate. Indices are on the axes of each space group's standard setting. Each crystal was relaxed beforehand in r²SCAN+rVV10 in VASP. The learned potential PET-MAD ranked its faces and endings, and with D3 chose the arrangement, and but for magnetic metals and some other magnets set the film's thinning and inner displacements and each slab's far face, which DFT holds as they are. r²SCAN+rVV10 in our DFT code (PAW, 480 eV, dipole correction) relaxed up to 6 Å on each side of the interface, and the same atoms of each slab alone, for up to three pairs of endings. The values are those of the pair with the highest work of separation less the cost of its two cuts, which is the potential's less what the bare slabs gain in DFT. Band edges are those of the unstrained bulk crystals in HSE06, plus any spin–orbit shift from r²SCAN in VASP, lined up by the atoms' potentials in each slab's middle, and followed to the interface along any field there.", "check_against_measurements": {"summary": "The valence offsets were compared with published measurements on 103 pairs, whatever face was measured, and the conduction offsets on 40, many of them derived from measured gaps. They were 0.91 and 0.93 eV off (root mean square). Half of the valence offsets were within 0.38 eV, but 19 missed by over 1 eV, and the worst by 3.9 eV. Sorted afterwards, those with a face that is said to be made neutral by a partly filled plane, or with a warning of a field, did no better than predicting no change, and those with a gap of over 6 eV were about 1.2 eV off. The work and the dipole are unchecked. About a fifth of the library was added after this comparison: most of its magnets, ordered alloys and semimetals, every crystal of over 24 atoms, and those with Pr, Nd or a noble gas.", "properties": {"valence offset": {"bar": "missed, with a mean error in a change of 0.92 eV, against a bar of 0.35 and 1.76 for predicting no change", "least_change_taken_as_resolved": "0.95 eV"}, "conduction offset": {"bar": "missed, with a mean error in a change of 0.70 eV, against a bar of 0.35 and 1.42 for predicting no change", "least_change_taken_as_resolved": "0.95 eV"}}}, "known_limit": "Our DFT code often warns that a k-mesh, which is shifted off Γ, lacks the crystal's symmetry. For 107 bulk crystals with that warning, the HSE06 gaps were within 0.1 eV of VASP's. Its effect on the slabs is untested.", "warnings": ["Nothing tests how far the two crystals would react in time, or whether this interface could be grown. Other faces, endings or oxygen contents can give very different values."], "substrate": {"formula": "CaS", "space_group": "Fm-3m", "lattice_lengths_A": [5.684, 5.684, 5.684], "face": "(100)", "cells_in_the_ending": 1, "outer_planes_before_relaxing": "CaS, CaS at 2.8 Å", "on_the_relaxed_bare_face": "each element's outermost atom lies at a depth of 0.0 Å for S and 0.1 Å for Ca", "hse06_gap_eV": 3.4, "r2scan_rvv10_gap_without_spin_orbit_coupling_eV": 2.75, "spin_orbit_coupling_included": false, "bare_ionisation_energy_eV": 5.33, "bare_electron_affinity_eV": 1.93}, "film": {"formula": "RuS2", "space_group": "Pa-3", "lattice_lengths_A": [5.618, 5.618, 5.618], "face": "(100)", "cells_in_the_ending": 1, "outer_planes_before_relaxing": "S₂, Ru₂ at 0.6 Å, S₂ at 1.3 Å, S₂ at 2.8 Å", "on_the_relaxed_bare_face": "each element's outermost atom lies at a depth of 0.0 Å for S and 0.7 Å for Ru", "note": "The lattice lengths are the unstrained crystal's, and the bare levels the strained film's.", "hse06_gap_eV": 1.75, "r2scan_rvv10_gap_without_spin_orbit_coupling_eV": 0.89, "spin_orbit_coupling_included": true, "bare_ionisation_energy_eV": 6.12, "bare_electron_affinity_eV": 4.37}, "fit": "1 cell of RuS₂(100) on 2 of CaS(100), with [001] along [001], in 32.3 Å² and 76 atoms; the film is strained by +1.2% and +1.2% in the plane and −0.3% along its normal", "values": {"valence_offset_eV": 0.65, "conduction_offset_eV": -1.0, "work_of_separation_J_per_m2": 1.08, "shortest_distance_across_A": 2.69, "interface_dipole_eV": 1.44, "alignment": "straddling (type I), with the lower conduction edge in RuS₂ and the higher valence edge in RuS₂"}, "standard_errors": {}, "definitions": {"valence_offset_eV": "The film's valence edge less the substrate's.", "conduction_offset_eV": "The film's conduction edge less the substrate's.", "work_of_separation_J_per_m2": "The energy to part the interface into two relaxed slabs, with the film still strained.", "shortest_distance_across_A": "The shortest distance between an atom of the substrate and one of the film.", "interface_dipole_eV": "How far joining raises the film's levels against the substrate's, from where a common vacuum level puts them."}, "search": ["the learned potential PET-MAD, with D3's dispersion, relaxed 32 placings, and has a work of separation of 0.97 J/m² for this one", "CaS ends, before relaxing and in one cell of its face, in CaS, CaS at 2.8 Å", "RuS₂ ends, before relaxing and in one cell of its face, in S₂, Ru₂ at 0.6 Å, S₂ at 1.3 Å, S₂ at 2.8 Å"], "other_endings": [], "bonding": "shortest distance across 2.69 Å (S–Ca, the film's atom first); contacts within 1.17 times their covalent radii and 0.7 Å of both atoms' shortest: S–Ca 6.2 per nm² at 2.69 Å", "structure": {"cell_A": [[4.019, 4.019, 0.0], [-4.019, 4.019, 0.0], [0.0, 0.0, 53.76]], "symbols": "Ca S Ca S Ca S Ca S Ca S Ca S Ca S Ca S Ca S Ca S Ca S Ca S Ca S Ca S S S Ru Ru S S S S Ru Ru S S S S Ru Ru S S S S Ru Ru S S S S Ru Ru S S S S Ru Ru S S S S Ru Ru S S S S Ru Ru S S", "substrate_atoms": 28, "positions_from_the_learned_potential_A": [[-4.02, 4.02, 6.86], [-2.01, 6.03, 6.78], [-2.01, 6.03, 9.62], [0.0, 8.04, 9.65], [0.0, 0.0, 12.47], [2.01, 2.01, 12.47], [2.01, 2.01, 15.31], [0.0, 0.0, 15.31], [0.0, 0.0, 18.16], [-2.01, 6.03, 18.16], [-2.01, 6.02, 21.01], [-0.01, 0.01, 20.97], [0.0, 8.03, 23.73], [-1.96, 6.0, 23.93], [0.0, 4.02, 6.86], [-2.01, 2.01, 6.78], [-2.01, 2.01, 9.62], [0.0, 4.02, 9.65], [-0.0, 4.02, 12.47], [-2.01, 2.01, 12.47], [2.01, 6.03, 15.31], [-0.0, 4.02, 15.31], [-0.0, 4.02, 18.16], [-2.01, 2.01, 18.16], [2.0, 6.04, 21.01], [0.01, 4.01, 20.97], [-0.01, 4.03, 23.73], [-2.04, 2.06, 23.92], [-1.31, 5.82, 46.98], [-2.24, 2.72, 46.98], [-0.29, 3.81, 46.3], [-0.23, 7.76, 46.3], [0.87, 1.79, 45.83], [1.78, 4.9, 45.83], [-0.2, 6.96, 44.24], [-1.1, 3.84, 44.24], [1.82, 5.87, 43.62], [-2.18, 5.85, 43.62], [-0.19, 0.75, 42.99], [0.73, 3.85, 42.99], [-1.29, 5.86, 41.44], [-2.19, 2.75, 41.44], [-0.18, 3.85, 40.82], [3.84, 3.86, 40.82], [0.92, 1.85, 40.2], [1.82, 4.96, 40.2], [-0.18, 6.98, 38.64], [-1.09, 3.86, 38.64], [1.83, 5.87, 38.02], [1.83, 1.85, 38.02], [-0.18, 0.74, 37.4], [0.72, 3.85, 37.39], [-1.29, 5.86, 35.84], [-2.19, 2.75, 35.84], [-0.18, 3.85, 35.22], [3.84, 3.86, 35.22], [0.92, 1.85, 34.59], [1.82, 4.96, 34.59], [-0.18, 6.98, 33.04], [-1.09, 3.86, 33.04], [1.83, 5.87, 32.42], [1.83, 1.85, 32.41], [-0.18, 0.74, 31.79], [0.72, 3.85, 31.79], [-1.28, 5.86, 30.25], [-2.2, 2.76, 30.24], [-0.18, 3.85, 29.62], [3.83, 3.86, 29.62], [0.93, 1.84, 28.99], [1.82, 4.97, 28.99], [-0.22, 6.91, 27.42], [-1.14, 3.82, 27.42], [1.8, 5.78, 26.87], [1.74, 1.81, 26.88], [-0.22, 0.72, 26.33], [0.71, 3.82, 26.33]], "relaxed_positions_A": [[-4.02, 4.02, 6.86], [-2.01, 6.03, 6.78], [-2.01, 6.03, 9.62], [0.0, 8.04, 9.65], [0.0, 0.0, 12.47], [2.01, 2.01, 12.47], [2.01, 2.01, 15.31], [0.0, 0.0, 15.31], [0.0, 0.0, 18.16], [-2.01, 6.03, 18.16], [-2.01, 6.02, 21.02], [-0.01, 0.01, 20.96], [0.0, 8.03, 23.75], [-1.96, 6.01, 23.92], [0.0, 4.02, 6.86], [-2.01, 2.01, 6.78], [-2.01, 2.01, 9.62], [0.0, 4.02, 9.65], [0.0, 4.02, 12.47], [-2.01, 2.01, 12.47], [2.01, 6.03, 15.31], [0.0, 4.02, 15.31], [0.0, 4.02, 18.16], [-2.01, 2.01, 18.16], [2.0, 6.03, 21.02], [0.01, 4.01, 20.96], [-0.01, 4.03, 23.74], [-2.04, 2.06, 23.92], [-1.31, 5.81, 46.99], [-2.24, 2.72, 46.99], [-0.29, 3.8, 46.3], [-0.22, 7.76, 46.3], [0.87, 1.79, 45.83], [1.78, 4.9, 45.83], [-0.2, 6.95, 44.25], [-1.09, 3.83, 44.25], [1.82, 5.87, 43.62], [-2.18, 5.85, 43.62], [-0.18, 0.75, 43.0], [0.73, 3.85, 42.99], [-1.28, 5.86, 41.45], [-2.19, 2.75, 41.45], [-0.18, 3.85, 40.82], [3.84, 3.86, 40.82], [0.93, 1.85, 40.2], [1.83, 4.96, 40.2], [-0.18, 6.97, 38.65], [-1.08, 3.86, 38.64], [1.83, 5.86, 38.02], [1.83, 1.85, 38.02], [-0.18, 0.74, 37.4], [0.72, 3.85, 37.4], [-1.28, 5.86, 35.84], [-2.19, 2.75, 35.84], [-0.18, 3.85, 35.22], [3.84, 3.86, 35.22], [0.93, 1.85, 34.6], [1.83, 4.96, 34.6], [-0.18, 6.97, 33.04], [-1.08, 3.86, 33.04], [1.83, 5.86, 32.42], [1.83, 1.85, 32.42], [-0.18, 0.74, 31.8], [0.72, 3.85, 31.8], [-1.28, 5.86, 30.26], [-2.2, 2.75, 30.26], [-0.19, 3.85, 29.63], [3.84, 3.84, 29.63], [0.93, 1.84, 28.99], [1.82, 4.97, 28.99], [-0.21, 6.92, 27.43], [-1.13, 3.82, 27.43], [1.8, 5.77, 26.87], [1.74, 1.81, 26.87], [-0.21, 0.72, 26.33], [0.71, 3.82, 26.33]], "largest_force_eV_per_A": 0.066}, "run_times": ["structure search with the learned potential PET-MAD and D3 (76 atoms): 160 s on 16 vCPUs (Intel Xeon).", "r²SCAN+rVV10 potentials and edges of a bulk crystal in our DFT code, 2 runs (2 to 12 atoms): 4 to 5 s each on 16 vCPUs (AMD EPYC).", "HSE06 band edges of a bulk crystal in our DFT code, 2 runs (2 to 12 atoms): 9 to 10 s each on 16 vCPUs (AMD EPYC, Intel Xeon).", "r²SCAN+rVV10 relaxation of a slab in our DFT code, 3 runs (28 to 76 atoms): 23 to 179 s each on 16 vCPUs (AMD EPYC, Intel Xeon).", "r²SCAN+rVV10 single point of a slab in our DFT code, 3 runs (28 to 76 atoms): 12 to 58 s each on 16 vCPUs (AMD EPYC)."]}